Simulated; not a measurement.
{"formula": "La6IrCl11", "space_group": "C2/m", "property": "Bader charges", "method": {"name": "r²SCAN+rVV10, with Bader's analysis of the density", "program": "our DFT code", "known_error": "In our tests on over 100 crystals, our DFT code's and VASP's mean charges of an element differed by 0.01 e in the median, and by about 0.3 e at most, in perchlorates, where our DFT code's match a calculation with all the electrons."}, "notes": ["Sites are numbered by element in the order of the structure's list, and are given only where an element's atoms differ by 0.05 e or more.", "A Bader charge is not an oxidation state: in a salt it's usually smaller, and in an alloy it also counts how the atoms share the space.", "Our own script averages the atoms' charges, and gives any maximum of the density on a bond between two like atoms of a non-metal or metalloid to those atoms.", "The values leave out spin–orbit coupling."], "caution": "The crystal's structure or ground state is in some doubt; see the notes after the results.", "values": {"mean_charges_e": {"La": 1.8, "Ir": -2.4, "Cl": -0.76}, "charges_of_unlike_sites_e": {"La1": 1.64, "La2": 1.88, "Cl1": -0.8, "Cl2": -0.75, "Cl3": -0.78, "Cl4": -0.74}, "mean_basin_volumes_Å3": {"La": 22.1, "Ir": 36.3, "Cl": 29.0}}, "structure": {"cell": {"a": 10.432, "b": 12.922, "c": 7.434, "beta": 94.76}, "sites": [["La", "4i", 0.1938, 0, 0.2372], ["La", "8j", 0.139, 0.1565, 0.769], ["Ir", "2a", 0, 0, 0], ["Cl", "2c", 0, 0, 0.5], ["Cl", "4i", 0.3103, 0, 0.6326], ["Cl", "8j", 0.1235, 0.2187, 0.3628], ["Cl", "8j", 0.1507, 0.356, 0.946]], "relaxed_in": "r²SCAN+rVV10", "starting_structure": "a guess, made by putting other elements into another crystal's structure, and relaxing or resizing it with learned potentials"}, "ground_state": {"method": "r²SCAN+rVV10", "program": "our DFT code", "energy_above_hull_meV_per_atom": 0, "magnetic_order": "none"}, "notes_on_the_results": {"notes": ["The basins leave out 2% of the cell, where the density is under 0.001 electrons per bohr³.", "The remaining notes are on the crystal's structure and ground state.", "In our tests on compounds of Rh, Ir, Pd, Pt or Au with oxygen or a halogen, so narrow a gap in r²SCAN+rVV10 was typically 45 to 65% narrower than HSE06's, which may itself be too wide."]}, "run_times": {"this_property": ["Our DFT code, r²SCAN+rVV10 single point with Bader charges (18 atoms, 80 k-points): 25 s on 16 vCPUs (Intel Xeon)."]}}